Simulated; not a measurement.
{"formula": "Mg4RhPt3", "space_group": "I4/mmm", "property": "orbital make-up of the electronic states", "method": {"name": "r²SCAN, with Löwdin's projections of the states", "program": "our DFT code", "known_error": "In our tests on 61 crystals, our DFT code and VASP agreed within 0.05 eV on a centre and 1 point on a share nine times in ten, but another choice of orbitals often changes a share by 10 to 60% of itself, and typically moves a centre by 0.1 eV, or by 0.3 for an early metal's d and 0.7 for a metal's p."}, "notes": ["Our DFT code projects the states on free atoms' orbitals, made orthogonal by Löwdin's method, and our own script averages over energy, so counts and shares are approximate.", "A shell's centre is the mean energy of the middle 80% of its filled states, over all its element's atoms, and its marks are the means around their 10% and 90% points. Its count includes its share of the bonds, so a formally empty shell has one too.", "Energies are from the Fermi level, and states are counted down to −12 eV. A shell may have gaps between its marks, so its centre is a mean and needn't be a level. Weight in a distant band can pull a mark far out, and the centre too.", "Densities of states are of both spins, and are converged to about 5%, except beside narrow peaks and in dips. Those at the Fermi level are averaged over about 0.1 eV, so beside a steep edge they take in its tail.", "These states are calculated without spin–orbit coupling, which would split Pt 5d."], "caution": "Some of these results are doubtful; see the notes after them.", "structure": {"cell": {"a": 4.42, "c": 12.407}, "sites": [["Mg", "8g", 0, 0.5, 0.1232], ["Rh", "2a", 0, 0, 0], ["Pt", "2b", 0, 0, 0.5], ["Pt", "4e", 0, 0, 0.249]], "relaxed_in": "r²SCAN", "starting_structure": "a guess, made by putting other elements into another crystal's structure, and relaxing or resizing it with learned potentials"}, "values": {"filled_shells": {"Rh 4d": {"electrons_per_atom": 8.9, "centre_eV": -2.05, "lower_mark_eV": -4.1, "upper_mark_eV": -1.1}, "Pt 5d": {"electrons_per_atom": 9.4, "centre_eV": -3.39, "lower_mark_eV": -4.8, "upper_mark_eV": -1.8}}, "states_at_the_fermi_level_per_eV_per_atom": 0.18, "mean_states_per_eV_per_atom_in_ranges_from_the_fermi_level": {"−1.5 to 0 eV": 0.46, "−0.3 to 0 eV": 0.17, "0 to 0.3 eV": 0.21, "0 to 1.5 eV": 0.3}, "shares_at_the_fermi_level_percent": {"Pt 5d": 26, "Rh 4d": 12, "the rest": 62}, "states_at_the_fermi_level_per_eV_per_atom_of_its_element": {"Rh 4d": 0.17, "Pt 5d": 0.13}}, "ground_state": {"method": "r²SCAN", "program": "our DFT code", "energy_above_hull_meV_per_atom": 4, "magnetic_order": "none"}, "notes_on_the_results": {"notes": ["Within 1.5 eV of the Fermi level the density of states, per eV and atom and averaged over about 0.1 eV, is highest (1.38) at the lower end of that range. Within 1.5 eV of the Fermi level it is lowest (0.17) at −0.10 eV.", "The rest of the states lies in shells that aren't named, such as most elements' outer s, or in no orbital, as between the atoms. At the Fermi level it is so large that the named shells are a poor description. Most metals' empty p shells aren't projected on, so their neighbours' counts and shares take in part of that weight."]}, "run_times": {"this_property": ["Our DFT code, r²SCAN single point with density of states (8 atoms, 9×9×9 k-mesh, 16×16×16 k-mesh for the density of states): 15 s on 16 vCPUs (AMD EPYC)."]}}